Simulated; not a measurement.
{"formula": "Li8CoN3", "space_group": "C2/m", "property": "effective masses", "method": {"name": "r²SCAN without spin–orbit coupling or phonons, as the bare bands' conductivity masses, averaged over each edge's carriers at 300 K", "program": "The DFT code and BoltzTraP2 26.3.1", "known_error": "We have no test on magnets, whose masses depend strongly on the functional."}, "notes": ["A carrier's mass is the harmonic mean over directions.", "The distance to the next band is the least at one k-point, among the states within 0.1 eV of the edge.", "The moments are held in their order, which a real crystal may have lost at 300 K. Another order, even of nearly the same energy, can halve or double a heavy mass.", "Values are capped at 50 mₑ. A heavier mass is only rough, and the interpolation's noise can make it far too light.", "The remaining notes are on the crystal's structure and ground state.", "r²SCAN can choose the wrong magnetic order, or give one to a crystal that really has none."], "caution": "Some of these results are doubtful; see the notes after them.", "structure": {"cell": {"a": 9.73, "b": 3.651, "c": 7.341, "beta": 98.59}, "sites": [["Li", "4i", 0.0262, 0, 0.3661], ["Li", "4i", 0.3125, 0, 0.987], ["Li", "4i", 0.3255, 0, 0.3382], ["Li", "4i", 0.3942, 0, 0.7258], ["Co", "2a", 0, 0, 0], ["N", "2d", 0, 0.5, 0.5], ["N", "4i", 0.1587, 0, 0.1618]], "relaxed_in": "r²SCAN", "starting_structure": "a guess, made by putting other elements into another crystal's structure, and relaxing or resizing it with learned potentials"}, "values": {"electron_mass_mₑ": 0.27, "electron_masses_by_direction_mₑ": {"along b": 0.17, "at 9° from a": 0.37, "at 9° from the normal to the ab plane": 0.4}, "electron_density_of_states_mass_mₑ": 0.55, "effective_density_of_conduction_states_at_300_K_per_cm3": 1e+19, "distance_to_the_next_conduction_band_of_its_spin_eV": 0.44, "hole_mass_mₑ": 2.2, "hole_masses_by_direction_mₑ": {"along b": 0.79, "at 5° from a": 19, "at 5° from the normal to the ab plane": "over 50"}, "hole_density_of_states_mass_mₑ": 5.6, "effective_density_of_valence_states_at_300_K_per_cm3": 3.3e+20, "distance_to_the_next_valence_band_of_its_spin_eV": 0.11}, "ground_state": {"method": "r²SCAN", "program": "dft", "energy_above_hull_meV_per_atom": 0, "magnetic_order": "antiferromagnetic"}, "notes_on_the_results": {"notes": ["Holes: 0.79 mₑ along b, 19.2 at 5° from a and 53 at 5° from the normal to the ab plane, with a harmonic mean of 2.23. Their density-of-states mass, with all bands and valleys, is 5.61 mₑ. At the edge's own wavevector, the next band of its spin lies 0.23 eV lower. Among the states within 0.1 eV of the edge, that vertical distance falls to about 0.11 eV.", "The gap of these bands, 0.46 eV, is well under HSE06's, 1.48, but HSE06 can overstate the gaps of such compounds, so either may be the nearer.", "The real crystal may be a metal, without these band edges.", "The magnetic cell is twice as large as the crystal's primitive cell. That folds the bands, so the next band can be the same one, brought from another wavevector.", "The remaining notes are on the crystal's structure and ground state.", "Without a U, the gap in r²SCAN of a compound with moments on an open d shell can be several times too narrow."]}, "run_times": {"this_property": ["r²SCAN single point with band energies, 5 runs (24 atoms, 150 k-points, spin-polarised): from 31 s (bands at 265 k-points) to 80 s (bands at 320 k-points) on 16 vCPUs, summing to 4.5 min.", "BoltzTraP2, band interpolation and Boltzmann transport (24 atoms, 6 bands, 637 irreducible k-points): 13 s on 4 vCPUs (AMD EPYC).", "Together these used 72 vCPU-minutes."]}}